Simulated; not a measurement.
{"property": "nucleation of a metal on a surface: a small cluster, flat against heaped", "metal": "Nb", "atoms": 3, "substrate": "monolayer h-BN", "series": ["Nb clusters on monolayer h-BN, by the number of atoms", "Clusters of 3 atoms on monolayer h-BN, by the metal", "Clusters of 3 Nb atoms, by the substrate"], "slab": "It's one free-standing layer. Its cell has 50 atoms.", "method": "Plane-wave PAW DFT, with a dipole correction, a 2×2 k-mesh and 0.03 eV of Gaussian smearing, from which the energies are extrapolated to none. r²SCAN+rVV10 (cutoff 510 eV) chose the structures. PBEsol (510 eV) and rev-vdW-DF2 (510 eV) relaxed those again wherever they give a value, with no wider search. Each of these has its own lattice constant. In the DFT code each final energy had a search for lower electronic states with collinear spins, which doesn't try every magnetic order. There is no spin–orbit, zero-point or thermal term, and no vibrations were calculated. The free atom is in each method's lowest state, which needn't be the real atom's.", "search": "The learned potentials PET-MAD-S v1.6.0 and PET-OMat-S v1.0.0 (with D3) and a third one relaxed 370 random, grown and altered starts, and any that split or came within 4.3 Å of its periodic image was dropped. r²SCAN+rVV10 at 450 eV on a 1×1 k-mesh shifted off Γ began to relax 10 of their low structures, and went on with 4, of which 3 had the full settings. A potential also chose some of the relaxations' steps, but every structure here ends on DFT's own forces (at most 0.06 eV/Å, or 0.08 in the other relaxed methods).", "definitions": "A cluster is heaped if an atom sits on top of others, or stands over 1.2 Å above one and clearly further from the slab, so an upright one counts. Any other is called flat, and can be tilted, puckered or even three-dimensional. Either may be a saddle. One under which a bond of the slab has parted counts apart, as reacted. Reactions, alloying and defects weren't searched for. But for their difference, the energies are of the lower of flat and heaped, and a positive binding is a gain.", "known_errors": "This method missed our own marks against measurements. In r²SCAN+rVV10, dimers' binding on metals had a median error of 47% (0.09 eV; always guessing the measured median gives 34%), too strong in 6 of 14, with the right sign in 10 of 11 changes over 0.1 eV. Lone atoms' binding, nearly all on metals, had a median error of 26% (0.53 eV; always guessing the measured median gives 15%), too strong in 21 of 26, with the right sign in 48 of 62 changes over 0.1 eV. Whether the flat cluster of six is the lower gave the observed wetting in 50 of 59 pairs, and wrongly said 'wets' in 9 and 'does not wet' in 0, while guessing that metals alone are wetted gets 50. No nitride, silica or passivated face was among these. A search of twice the effort from another seed, on 25 random pairs of this sort, ended over 0.1 eV lower for 8 of 129 structures and as much higher for 1 (by at most 1.2 eV, or 11% of that one's binding against free atoms). It found 6 forms that the first hadn't, and missed 3. With a denser mesh (and a metal one layer thicker) or a wider sheet, the binding per atom of 12 clusters of four against free atoms moved by at most 0.09 eV (2%). Heaped less flat moved by at most 0.11 eV (10% of its mean size), but for one case whose new search missed the lowest heap, by 2.0 eV.", "doubts": ["Some of these results are doubtful; see the notes after them."], "energies_eV": {"binding per atom, against lone adatoms": {"r²SCAN+rVV10": 2.52, "PBEsol": 3.38, "rev-vdW-DF2": 3.17}, "binding of the last atom, against a lone adatom": {"r²SCAN+rVV10": 4.47, "PBEsol": 5.61, "rev-vdW-DF2": 5.16}, "energy per atom over the bulk metal": {"r²SCAN+rVV10": 3.31, "PBEsol": 3.2, "rev-vdW-DF2": 3.13}, "binding per atom, against free atoms": {"r²SCAN+rVV10": 3.45, "PBEsol": 4.5, "rev-vdW-DF2": 4.22}}, "agreement_on_the_sign": {"binding per atom, against lone adatoms": "all 3 methods agree"}, "forms_not_found": {"heaped": "Of the heaped structures that r²SCAN+rVV10 followed, 2 became flat."}, "structures_in_r²SCAN+rVV10": {"surface_cell_ang": [[12.5, 0.0], [6.25, 10.82]], "flat": {"shape": "planar", "raised_atoms": 0, "distances_between_neighbours_ang": [2.38, 2.38, 2.38], "each_atom's_nearest_in_the_slab_ang": ["N 2.27, B 2.53, B 2.54", "N 2.27, B 2.54, B 2.54", "N 2.27, B 2.54, B 2.54"], "heights_over_the_clean_slab's_highest_atom_but_H_ang": [2.48, 2.48, 2.48], "largest_move_of_a_slab_atom_but_H_ang": 0.39, "bader_charge_e": 1.0, "atoms'_Hirshfeld_moments_muB": [0.3, 0.3, 0.3], "moment_of_the_cell_muB": 1.0, "highest_filled_and_lowest_empty_level_on_the_mesh_from_the_vacuum_eV": [-3.47, -2.48], "binding_within_the_cluster_lifted_off_and_frozen_eV": 7.11, "binding_of_that_frozen_cluster_to_the_slab_eV": 3.24, "distance_to_its_periodic_image_ang": 10.1, "atoms_from_its_middle_ang": ["Nb 1.19 -0.69 0.00", "Nb 0.00 1.38 0.00", "Nb -1.19 -0.69 0.00"], "nearest_slab_atoms_ang": ["N 0.00 1.47 -2.26", "N -1.27 -0.74 -2.27", "N 1.27 -0.74 -2.26", "B 1.27 0.73 -2.10", "B -1.27 0.73 -2.10", "B 0.00 -1.47 -2.10", "B -2.52 -1.45 -2.43", "B 0.00 2.90 -2.43", "B 2.52 -1.45 -2.43"]}}, "lone_adatom": {"binding_against_the_free_atom_eV": {"r²SCAN+rVV10": 0.93, "PBEsol": 1.12, "rev-vdW-DF2": 1.05}, "in_r²SCAN+rVV10": {"each_atom's_nearest_in_the_slab_ang": ["N 2.34"], "heights_over_the_clean_slab's_highest_atom_but_H_ang": [2.44], "largest_move_of_a_slab_atom_but_H_ang": 0.1, "bader_charge_e": 0.21, "atoms'_Hirshfeld_moments_muB": [4.3], "moment_of_the_cell_muB": 5.0, "highest_filled_and_lowest_empty_level_on_the_mesh_from_the_vacuum_eV": [-3.52, -2.15]}}, "free_atom's_unpaired_electrons": {"r²SCAN+rVV10": 5.0, "PBEsol": 5.0, "rev-vdW-DF2": 5.0, "HSE06+D3(BJ)": 5.0}, "bulk_metal_cohesive_energy_eV": {"r²SCAN+rVV10": 6.76, "PBEsol": 7.7, "rev-vdW-DF2": 7.34}, "clean_slab_in_r²SCAN+rVV10": {"band_edges_from_the_vacuum_on_a_3x3_mesh_through_Gamma_eV": [-6.04, -0.84]}, "other_runs": "Those of the lone adatom, the clean slab and the other references are in this pair's record of two atoms, and each smaller cluster's in its own.", "notes_on_the_results": {"doubts": ["The program questioned the state or energy of the free atom in PBEsol (fractionally_occupied_shell) and the free atom in rev-vdW-DF2 (fractionally_occupied_shell)."]}, "run_times": ["relaxations with a learned potential, and not DFT, 3 runs (53 atoms): 1 to 8 s each on one shared H100.", "search for a cluster's structures on the learned potential PET-MAD-S v1.6.0 (53 atoms): 231 s on 8 vCPUs (AMD EPYC).", "search for a cluster's structures on the learned potential PET-OMat-S v1.0.0 (53 atoms): 350 s on 8 vCPUs (AMD EPYC).", "r²SCAN+rVV10 points of a first look at a cluster, in the DFT code, 2 runs (53 atoms): 92 to 177 s each on 8 vCPUs (AMD EPYC 9755, Intel Xeon).", "r²SCAN+rVV10 points of a first look at a cluster (first steps chosen on PET-MAD-S v1.6.0, corrected to them), in the DFT code, 2 runs (53 atoms): 114 to 418 s each on 8 vCPUs (AMD EPYC 9755, Intel Xeon).", "r²SCAN+rVV10 points of a first look at a cluster (first steps chosen on PET-OMat-S v1.0.0, corrected to them), in the DFT code, 6 runs (53 atoms): 113 to 321 s each on 8 vCPUs (AMD EPYC, AMD EPYC 9755, Intel Xeon).", "r²SCAN+rVV10 points that relax a cluster (first steps chosen on PET-MAD-S v1.6.0, corrected to them), in the DFT code (53 atoms): 123 s on 8 vCPUs (Intel Xeon).", "r²SCAN+rVV10 points that relax a cluster, in the DFT code (53 atoms): 145 s on 8 vCPUs (Intel Xeon).", "r²SCAN+rVV10 points that relax a cluster (first steps chosen on PET-OMat-S v1.0.0, corrected to them), in the DFT code, 2 runs (53 atoms): 149 to 2,039 s each on 8 vCPUs (AMD EPYC, Intel Xeon).", "r²SCAN+rVV10 points that relax a cluster, with the search for lower states (first steps chosen on PET-OMat-S v1.0.0, corrected to them), in the DFT code, 2 runs (53 atoms): 214 to 536 s each on 16 vCPUs (AMD EPYC).", "r²SCAN+rVV10 points that relax a cluster, with the search for lower states (first steps chosen on PET-MAD-S v1.6.0, corrected to them), in the DFT code (53 atoms): 274 s on 16 vCPUs (Intel Xeon).", "r²SCAN+rVV10 points that relax a cluster, with the search for lower states, in the DFT code (53 atoms): 401 s on 16 vCPUs (AMD EPYC).", "PBEsol points that relax a cluster, with the search for lower states (first steps chosen on PET-MAD-S v1.6.0, corrected to them), in the DFT code (53 atoms): 64 s on 16 vCPUs (AMD EPYC).", "rev-vdW-DF2 points that relax a cluster, with the search for lower states (first steps chosen on PET-MAD-S v1.6.0, corrected to them), in the DFT code (53 atoms): 216 s on 16 vCPUs (Intel Xeon).", "r²SCAN+rVV10 single points of a cluster lifted off its slab, with the search for lower states, in the DFT code (3 atoms): 99 s on 8 vCPUs (AMD EPYC)."]}